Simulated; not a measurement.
{"material": "amorphous Si₇₅Al₂₅ oxynitride with 25% N", "family": "silicate, aluminate and oxynitride glasses", "design": {"Al": 25, "Mg": 0, "Sr": 0, "La": 0, "Y": 0, "Sc": 0, "Ta": 0, "Ti": 0, "nitrogen": 25}, "nominal_atomic_percent": {"Si": 28.12, "Al": 9.38, "O": 46.88, "N": 15.62}, "method": "One small cell of this glass, which a learned potential quenched from the melt. r²SCAN in the DFT code relaxed the atoms without spin, in a cell whose volume the potential had set, and HSE06 was run on the result. A gap lies between a cell's highest filled and lowest empty levels at Γ, so tail and defect states count. The formation energy is from the elements' crystals and O₂ and N₂ molecules, with no correction. The quench is many orders of magnitude faster than any real melt's, and the glass has no hydrogen or pores, so a deposited film may be denser or lighter. This composition may crystallise, unmix or lose nitrogen when it is really melted.", "check_against_measurements": "None of these values has been checked against measurements.", "atoms_in_the_cell": {"Al": 7, "N": 13, "O": 37, "Si": 23}, "shows_crystalline_order": false, "formation_energy_ev_per_atom": -2.36, "r2scan_gap_ev": 3.579, "hse06_gap_ev": 4.541, "relaxation": {"converged": true, "steps": 6, "energy_change_ev": -0.12, "largest_force_left_ev_per_angstrom": 0.029}, "structure_from_the_learned_potential": {"cubic_cell_side_angstrom": 10.12, "positions_angstrom": {"Al": [[5.84, 7.401, 5.317], [6.187, 3.634, 0.686], [1.71, 10.116, 5.085], [6.703, 10.062, 3.615], [1.241, 2.088, 2.363], [4.481, 5.162, 6.393], [3.074, 9.696, 8.213]], "N": [[0.302, 8.034, 2.925], [2.315, 5.975, 2.568], [6.88, 8.086, 6.691], [4.403, 4.07, 1.367], [3.48, 5.177, 7.924], [3.205, 8.719, 2.209], [7.301, 4.551, 1.958], [5.67, 1.834, 0.929], [2.734, 1.445, 1.46], [1.875, 3.351, 3.588], [0.201, 3.564, 1.724], [1.913, 9.459, 9.784], [5.161, 6.667, 2.14]], "O": [[7.995, 0.666, 6.819], [5.924, 9.53, 1.9], [4.734, 9.524, 7.531], [2.256, 8.196, 4.574], [8.79, 6.492, 7.803], [4.321, 2.175, 3.386], [1.675, 6.268, 6.283], [3.909, 3.999, 5.3], [6.654, 9.556, 9.351], [9.597, 8.789, 6.704], [7.831, 7.089, 2.707], [6.083, 5.046, 6.979], [9.787, 5.471, 3.072], [8.384, 9.781, 3.379], [5.544, 8.672, 4.04], [2.642, 1.343, 8.031], [7.904, 3.202, 6.535], [0.835, 0.535, 3.512], [0.523, 1.052, 6.369], [2.275, 9.264, 6.54], [9.816, 7.924, 9.701], [6.295, 5.955, 4.404], [2.654, 1.63, 5.391], [9.702, 0.32, 8.777], [3.372, 6.391, 0.202], [4.177, 6.93, 5.821], [9.106, 5.598, 0.311], [8.912, 6.97, 5.125], [6.609, 1.255, 4.729], [0.881, 5.556, 8.711], [6.856, 3.806, 9.197], [1.468, 3.585, 6.966], [5.362, 7.263, 8.824], [2.966, 7.707, 8.0], [9.888, 10.1, 1.194], [4.275, 9.87, 0.005], [5.81, 2.309, 7.166]], "Si": [[9.69, 6.4, 9.156], [1.845, 5.117, 7.486], [1.856, 2.032, 6.867], [9.213, 6.982, 3.548], [1.187, 4.639, 2.771], [9.832, 9.641, 2.743], [6.683, 3.702, 7.597], [6.622, 5.933, 2.815], [8.495, 7.558, 6.61], [3.868, 6.577, 8.811], [2.022, 7.667, 2.998], [5.783, 0.234, 0.382], [0.271, 9.436, 9.873], [4.19, 2.38, 1.735], [5.948, 8.643, 8.078], [8.982, 4.623, 1.596], [3.819, 5.659, 1.585], [7.04, 1.805, 6.178], [2.656, 7.617, 6.254], [9.459, 0.197, 7.205], [2.892, 9.942, 0.913], [3.272, 2.885, 4.395], [4.872, 8.316, 2.507]]}}, "structure_relaxed_by_dft": {"cubic_cell_side_angstrom": 10.12, "positions_angstrom": {"Al": [[5.85, 7.371, 5.337], [6.171, 3.635, 0.658], [1.702, 0.027, 5.105], [6.703, 10.063, 3.634], [1.237, 2.096, 2.294], [4.471, 5.132, 6.422], [3.076, 9.682, 8.208]], "N": [[0.312, 8.026, 2.924], [2.309, 5.956, 2.553], [6.89, 8.082, 6.698], [4.386, 4.063, 1.354], [3.487, 5.159, 7.957], [3.207, 8.709, 2.203], [7.284, 4.541, 1.946], [5.666, 1.83, 0.918], [2.746, 1.436, 1.447], [1.891, 3.336, 3.531], [0.186, 3.569, 1.689], [1.9, 9.457, 9.784], [5.16, 6.66, 2.154]], "O": [[7.976, 0.68, 6.843], [5.919, 9.526, 1.902], [4.732, 9.525, 7.513], [2.282, 8.136, 4.569], [8.818, 6.505, 7.803], [4.332, 2.186, 3.391], [1.666, 6.262, 6.304], [3.883, 4.018, 5.286], [6.645, 9.576, 9.336], [9.595, 8.807, 6.724], [7.85, 7.062, 2.679], [6.083, 5.068, 6.971], [9.778, 5.461, 3.068], [8.384, 9.75, 3.374], [5.56, 8.658, 4.045], [2.641, 1.327, 8.038], [7.909, 3.217, 6.543], [0.829, 0.512, 3.536], [0.521, 1.057, 6.391], [2.269, 9.248, 6.522], [9.812, 7.943, 9.717], [6.323, 5.952, 4.399], [2.637, 1.647, 5.402], [9.691, 0.332, 8.796], [3.378, 6.41, 0.207], [4.193, 6.917, 5.858], [9.084, 5.612, 0.303], [8.905, 6.991, 5.119], [6.65, 1.276, 4.722], [0.9, 5.578, 8.751], [6.86, 3.806, 9.181], [1.452, 3.595, 6.996], [5.357, 7.265, 8.81], [2.948, 7.702, 8.01], [9.929, 0.021, 1.223], [4.273, 9.841, 10.111], [5.806, 2.341, 7.138]], "Si": [[9.7, 6.419, 9.166], [1.852, 5.122, 7.52], [1.855, 2.041, 6.897], [9.213, 6.977, 3.541], [1.17, 4.621, 2.751], [9.842, 9.626, 2.759], [6.682, 3.722, 7.582], [6.628, 5.919, 2.809], [8.507, 7.569, 6.613], [3.867, 6.586, 8.808], [2.035, 7.638, 2.995], [5.77, 0.232, 0.367], [0.262, 9.452, 9.882], [4.193, 2.376, 1.736], [5.938, 8.641, 8.072], [8.96, 4.629, 1.577], [3.818, 5.653, 1.569], [7.046, 1.834, 6.18], [2.662, 7.604, 6.258], [9.436, 0.218, 7.223], [2.9, 9.94, 0.896], [3.269, 2.892, 4.39], [4.876, 8.307, 2.513]]}}, "run_times": ["a learned potential's quench at 7 K/ps in LAMMPS, 4 melts to a run, 4 runs (400 atoms): 4,167 to 4,818 s each on 4 vCPUs (AMD EPYC).", "a learned potential's quench of 6 small cells in LAMMPS (80 atoms): 400 s on 4 vCPUs (AMD EPYC).", "r²SCAN relaxation, 6 runs (80 atoms): 21 to 39 s each on 16 vCPUs (Intel Xeon).", "r²SCAN single point, 6 runs (80 atoms): 6 to 17 s each on 16 vCPUs (AMD EPYC, Intel Xeon).", "HSE06 single point, 6 runs (80 atoms): 17 to 21 s each on 16 vCPUs (Intel Xeon)."]}